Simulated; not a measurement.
{"formula": "Ba2N2At", "space_group": "C2/c", "property": "magnetic ground state among collinear orders", "method": {"name": "r²SCAN+rVV10", "program": "dft", "known_error": "On metals with no moment on V to Ni or in an f shell in our tests, it told rightly whether a magnet has a net moment or is an antiferromagnet in 4 of 7, gave moments to 7 of 18 that have no magnetic order, and made weak magnets' moments several times too large."}, "notes": ["The moments are spins alone, and a site's is that within a sphere whose radius is about 0.4 of its atom's shortest bond.", "The values leave out spin–orbit coupling.", "Nearly all the compounds of At from which the hull is built are copies of like elements' compounds, so a missing competing phase is likelier than usual.", "Spin–orbit coupling, left out unless a result names it, is strong in At. In our r²SCAN tests it raised four astatides' formation energies by 0.2 eV per At atom, lowered KAtF₄'s by as much, and narrowed the astatides' gaps by up to 0.9 eV."], "caution": "Some of these results are doubtful; see the notes after them.", "values": {"magnetic_order": "antiferromagnetic", "kind_of_order_is_decided_in_this_method": true, "net_moment_μB_per_formula_unit": 0.0, "site_moments_μB": {"N": [0.09, -0.09]}, "list_of_orders": [{"order": "the ground state's order", "energy_meV_per_magnetic_atom": -6.6}, {"order": "parallel spins", "energy_meV_per_magnetic_atom": 0}, {"order": "no moments", "energy_meV_per_magnetic_atom": 2.2}]}, "structure": {"cell": {"a": 17.04, "b": 4.469, "c": 7.371, "beta": 100.26}, "sites": [["Ba", "8f", 0.1587, 0.2099, 0.1578], ["N", "8f", 0.2289, 0.3572, 0.5247], ["At", "4e", 0, 0.7178, 0.25]], "relaxed_in": "r²SCAN+rVV10", "starting_structure": "a guess, made by putting other elements into another crystal's structure, with its cell estimated from like compounds, by learned potentials and a fit to DFT's volumes"}, "ground_state": {"method": "r²SCAN+rVV10", "program": "dft", "energy_above_hull_meV_per_atom": 0}, "notes_on_the_results": {"notes": ["By their coarse meshes of k-points, the list's energies can be several meV off.", "Spins are parallel out to 1.29 Å, and opposed in all of the N–N pairs at 3.62 Å and in half at 3.90 Å. Only some starts reach its moments, and DFT often gives such a metal moments that the real one lacks, so this one's may not be real.", "This is the lowest state found from seven collinear starts. The list's distances and energies, per N, are from rougher runs with fewer k-points, on the structure relaxed from parallel spins. With the two compared states relaxed and with the full k-points, this state lies 4.7 meV per N below parallel spins.", "In its magnetic order, a distortion strains the crystal by up to 0.2%, which is averaged out in the structure that is given."]}}